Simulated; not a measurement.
{"property": "nucleation of a metal on a surface: a small cluster, flat against heaped", "metal": "Cu", "atoms": 2, "substrate": "monolayer MoSe₂", "series": ["Cu clusters on monolayer MoSe₂, by the number of atoms", "Clusters of 2 atoms on monolayer MoSe₂, by the metal", "Clusters of 2 Cu atoms, by the substrate"], "slab": "It's one free-standing layer. Its cell has 48 atoms.", "method": "Plane-wave PAW DFT, with a dipole correction, a 2×2 k-mesh and 0.03 eV of Gaussian smearing, from which the energies are extrapolated to none. r²SCAN+rVV10 (cutoff 450 eV) chose the structures. PBEsol (420 eV) and rev-vdW-DF2 (420 eV) relaxed those again wherever they give a value, with no wider search. Each of these has its own lattice constant. HSE06+D3(BJ) (420 eV) gives single points on r²SCAN+rVV10's structures. In the DFT code each final energy had a search for lower electronic states with collinear spins, which doesn't try every magnetic order. There is no spin–orbit, zero-point or thermal term, and no vibrations were calculated. The free atom is in each method's lowest state, which needn't be the real atom's.", "search": "The learned potentials PET-MAD-S v1.6.0 and PET-OMat-S v1.0.0 (with D3) and a third one relaxed 350 random, grown and altered starts, and any that split or came within 4.3 Å of its periodic image was dropped. r²SCAN+rVV10 at 450 eV on a 1×1 k-mesh shifted off Γ began to relax 11 of their low structures, and went on with 3, of which 2 had the full settings. A potential also chose some of the relaxations' steps, but every structure here ends on DFT's own forces (at most 0.06 eV/Å, or 0.08 in the other relaxed methods).", "definitions": "A cluster is heaped if an atom sits on top of others, or stands over 1.2 Å above one and clearly further from the slab, so an upright one counts. Any other is called flat, and can be tilted, puckered or even three-dimensional. Either may be a saddle. One under which a bond of the slab has parted counts apart, as reacted. Reactions, alloying and defects weren't searched for. But for their difference, the energies are of the lower of flat and heaped, and a positive binding is a gain.", "known_errors": "This method missed our own marks against measurements. In r²SCAN+rVV10, dimers' binding on metals had a median error of 47% (0.09 eV; always guessing the measured median gives 34%), too strong in 6 of 14, with the right sign in 10 of 11 changes over 0.1 eV. Lone atoms' binding, nearly all on metals, had a median error of 26% (0.53 eV; always guessing the measured median gives 15%), too strong in 21 of 26, with the right sign in 48 of 62 changes over 0.1 eV. Whether the flat cluster of six is the lower gave the observed wetting in 50 of 59 pairs, and wrongly said 'wets' in 9 and 'does not wet' in 0, while guessing that metals alone are wetted gets 50. No nitride, silica or passivated face was among these. A search of twice the effort from another seed, on 25 random pairs of this sort, ended over 0.1 eV lower for 8 of 129 structures and as much higher for 1 (by at most 1.2 eV, or 11% of that one's binding against free atoms). It found 6 forms that the first hadn't, and missed 3. With a denser mesh (and a metal one layer thicker) or a wider sheet, the binding per atom of 12 clusters of four against free atoms moved by at most 0.09 eV (2%). Heaped less flat moved by at most 0.11 eV (10% of its mean size), but for one case whose new search missed the lowest heap, by 2.0 eV.", "energies_eV": {"heaped less flat, for the whole cluster (positive if flat is lower)": {"r²SCAN+rVV10": 0.01, "PBEsol": 0.03, "rev-vdW-DF2": -0.1, "HSE06+D3(BJ)": 0.03}, "binding per atom, against lone adatoms": {"r²SCAN+rVV10": 0.32, "PBEsol": 0.37, "rev-vdW-DF2": 0.47, "HSE06+D3(BJ)": 0.28}, "binding of the last atom, against a lone adatom": {"r²SCAN+rVV10": 0.64, "PBEsol": 0.73, "rev-vdW-DF2": 0.93, "HSE06+D3(BJ)": 0.57}, "energy per atom over the bulk metal": {"r²SCAN+rVV10": 2.2, "PBEsol": 2.08, "rev-vdW-DF2": 1.88}, "binding per atom, against free atoms": {"r²SCAN+rVV10": 1.94, "PBEsol": 1.99, "rev-vdW-DF2": 1.72, "HSE06+D3(BJ)": 1.67}}, "agreement_on_the_sign": {"heaped less flat, for the whole cluster (positive if flat is lower)": "too close to tell, as a value is within 0.05 eV of zero", "binding per atom, against lone adatoms": "all 4 methods agree"}, "structures_in_r²SCAN+rVV10": {"surface_cell_ang": [[13.22, 0.0], [6.61, 11.44]], "flat": {"shape": "a line", "raised_atoms": 0, "distances_between_neighbours_ang": [2.3], "each_atom's_nearest_in_the_slab_ang": ["Se 2.43", "Se 2.38, Se 2.43, Se 2.43"], "heights_over_the_clean_slab's_highest_atom_but_H_ang": [1.91, 1.43], "largest_move_of_a_slab_atom_but_H_ang": 0.1, "bader_charge_e": 0.36, "atoms'_Hirshfeld_moments_muB": [0.0, 0.0], "moment_of_the_cell_muB": 0.0, "highest_filled_and_lowest_empty_level_on_the_mesh_from_the_vacuum_eV": [-4.68, -3.94], "binding_within_the_cluster_lifted_off_and_frozen_eV": 2.2, "binding_of_that_frozen_cluster_to_the_slab_eV": 1.68, "distance_to_its_periodic_image_ang": 11.3, "atoms_from_its_middle_ang": ["Cu -0.97 -0.56 0.24", "Cu 0.97 0.56 -0.24"], "nearest_slab_atoms_ang": ["Se 2.67 1.54 -1.59", "Se -2.33 -1.35 -1.62", "Se -0.74 1.58 -1.63", "Se 1.00 -1.43 -1.63", "Mo 0.96 0.55 -3.26"]}, "heaped": {"shape": "a line", "raised_atoms": 1, "distances_between_neighbours_ang": [2.22], "each_atom's_nearest_in_the_slab_ang": ["Se 2.37, Se 2.37, Se 2.37", "Se 4.00"], "heights_over_the_clean_slab's_highest_atom_but_H_ang": [1.3, 3.52], "largest_move_of_a_slab_atom_but_H_ang": 0.11, "bader_charge_e": 0.11, "atoms'_Hirshfeld_moments_muB": [0.0, 0.0], "moment_of_the_cell_muB": 0.0, "highest_filled_and_lowest_empty_level_on_the_mesh_from_the_vacuum_eV": [-4.9, -3.94], "binding_within_the_cluster_lifted_off_and_frozen_eV": 2.25, "binding_of_that_frozen_cluster_to_the_slab_eV": 1.61, "distance_to_its_periodic_image_ang": 13.2, "atoms_from_its_middle_ang": ["Cu 0.00 -0.01 -1.11", "Cu 0.00 0.01 1.11"], "nearest_slab_atoms_ang": ["Se -1.74 0.99 -2.36", "Se 1.74 0.99 -2.36", "Se 0.00 -2.02 -2.36", "Mo 0.00 -0.01 -3.98"]}}, "states_in_HSE06+D3(BJ)": {"flat": {"moment_of_the_cell_muB": 0.0, "highest_filled_and_lowest_empty_level_on_the_mesh_from_the_vacuum_eV": [-4.6, -3.68]}, "heaped": {"moment_of_the_cell_muB": 0.0, "highest_filled_and_lowest_empty_level_on_the_mesh_from_the_vacuum_eV": [-5.01, -3.75]}, "clean slab": {"band_edges_from_the_vacuum_on_a_3x3_mesh_through_Gamma_eV": [-5.72, -3.81]}, "D3's_part_of_heaped_less_flat_which_can_jump_with_coordination_eV": 0.19}, "lone_adatom": {"binding_against_the_free_atom_eV": {"r²SCAN+rVV10": 1.62, "PBEsol": 1.63, "rev-vdW-DF2": 1.25, "HSE06+D3(BJ)": 1.38}, "in_r²SCAN+rVV10": {"each_atom's_nearest_in_the_slab_ang": ["Se 2.34, Se 2.34, Se 2.34"], "heights_over_the_clean_slab's_highest_atom_but_H_ang": [1.27], "largest_move_of_a_slab_atom_but_H_ang": 0.1, "bader_charge_e": 0.3, "atoms'_Hirshfeld_moments_muB": [0.3], "moment_of_the_cell_muB": 1.0, "highest_filled_and_lowest_empty_level_on_the_mesh_from_the_vacuum_eV": [-4.26, -3.81]}}, "free_atom's_unpaired_electrons": {"r²SCAN+rVV10": 1.0, "PBEsol": 1.0, "rev-vdW-DF2": 1.0, "HSE06+D3(BJ)": 1.0}, "bulk_metal_cohesive_energy_eV": {"r²SCAN+rVV10": 4.14, "PBEsol": 4.08, "rev-vdW-DF2": 3.6}, "clean_slab_in_r²SCAN+rVV10": {"band_edges_from_the_vacuum_on_a_3x3_mesh_through_Gamma_eV": [-5.58, -4.01]}, "run_times": ["relaxations with a learned potential, and not DFT, 6 runs (49 to 50 atoms): 1 to 9 s each on one shared H100.", "search for a cluster's structures on the learned potential PET-MAD-S v1.6.0, 2 runs (49 to 50 atoms): 140 to 218 s each on 8 vCPUs (AMD EPYC, Intel Xeon).", "search for a cluster's structures on the learned potential PET-OMat-S v1.0.0, 2 runs (49 to 50 atoms): 59 to 92 s each on 8 vCPUs (Intel Xeon).", "r²SCAN+rVV10 points of a first look at a cluster, in the DFT code, 7 runs (49 to 50 atoms): 120 to 218 s each on 8 vCPUs (AMD EPYC, Intel Xeon).", "r²SCAN+rVV10 points of a first look at a cluster (first steps chosen on PET-MAD-S v1.6.0, corrected to them), in the DFT code, 4 runs (49 to 50 atoms): 133 to 263 s each on 8 vCPUs (AMD EPYC, Intel Xeon).", "r²SCAN+rVV10 points of a first look at a cluster (first steps chosen on PET-OMat-S v1.0.0, corrected to them), in the DFT code, 4 runs (50 atoms): 109 to 175 s each on 8 vCPUs (AMD EPYC).", "r²SCAN+rVV10 points that relax a cluster, in the DFT code, 3 runs (49 to 50 atoms): 61 to 95 s each on 8 vCPUs (AMD EPYC, AMD EPYC 9755).", "r²SCAN+rVV10 points that relax a cluster (first steps chosen on PET-OMat-S v1.0.0, corrected to them), in the DFT code (50 atoms): 45 s on 8 vCPUs (AMD EPYC).", "r²SCAN+rVV10 points that relax a cluster, with the search for lower states (first steps chosen on PET-OMat-S v1.0.0, corrected to them), in the DFT code, 2 runs (50 atoms): 250 to 430 s each on 16 vCPUs (AMD EPYC, Intel Xeon).", "PBEsol points that relax a cluster, with the search for lower states (first steps chosen on PET-OMat-S v1.0.0, corrected to them), in the DFT code, 2 runs (50 atoms): 353 to 478 s each on 16 vCPUs (Intel Xeon).", "rev-vdW-DF2 points that relax a cluster, with the search for lower states (first steps chosen on PET-OMat-S v1.0.0, corrected to them), in the DFT code, 2 runs (50 atoms): 294 to 353 s each on 16 vCPUs (AMD EPYC 9755, Intel Xeon 6975P-C).", "HSE06+D3(BJ) single point of a cluster on its slab, with the search for lower states, in the DFT code, 3 runs (49 to 50 atoms): 1,174 to 5,220 s each on 32 vCPUs (AMD EPYC, AMD EPYC 9755, Intel Xeon).", "r²SCAN+rVV10 single points of a cluster lifted off its slab, with the search for lower states, in the DFT code, 2 runs (2 atoms): 31 to 47 s each on 8 vCPUs (AMD EPYC, Intel Xeon).", "r²SCAN+rVV10 scan of a sheet's lattice constant in the DFT code (3 atoms): 17 s on 8 vCPUs (AMD EPYC).", "r²SCAN+rVV10 relaxation of a clean slab (48 atoms): 261 s on 16 vCPUs (AMD EPYC).", "test of whether clusters break a slab's bonds, on the learned potential PET-MAD-S v1.6.0 (52 atoms): 57 s on 4 vCPUs (Intel Xeon).", "test of whether clusters break a slab's bonds, on the learned potential PET-OMat-S v1.0.0 (52 atoms): 68 s on 4 vCPUs (Intel Xeon).", "drawing of a cluster's random starts, 14 runs (49 to 54 atoms): 1 to 5 s each on 4 vCPUs (AMD EPYC, Intel Xeon).", "r²SCAN+rVV10 points that relax a cluster, with the search for lower states, in the DFT code (49 atoms): 263 s on 16 vCPUs (AMD EPYC).", "PBEsol scan of a sheet's lattice constant in the DFT code (3 atoms): 14 s on 8 vCPUs (AMD EPYC).", "PBEsol relaxation of a clean slab, 2 runs (48 atoms): 10 to 59 s each on 16 vCPUs (AMD EPYC).", "PBEsol points that relax a cluster, with the search for lower states, in the DFT code (49 atoms): 177 s on 16 vCPUs (Intel Xeon).", "rev-vdW-DF2 scan of a sheet's lattice constant in the DFT code (3 atoms): 22 s on 8 vCPUs (AMD EPYC).", "rev-vdW-DF2 relaxation of a clean slab, 2 runs (48 atoms): 15 to 73 s each on 16 vCPUs (AMD EPYC).", "rev-vdW-DF2 points that relax a cluster, with the search for lower states, in the DFT code (49 atoms): 701 s on 16 vCPUs (Intel Xeon).", "r²SCAN+rVV10 single point of a clean slab, with the search for lower states, in the DFT code (48 atoms): 196 s on 16 vCPUs (AMD EPYC).", "r²SCAN+rVV10 states of a free atom in the DFT code (1 atoms): 31 s on 8 vCPUs (AMD EPYC).", "r²SCAN+rVV10 relaxation of a bulk metal in the DFT code (1 atoms): 8 s on 8 vCPUs (AMD EPYC).", "r²SCAN+rVV10 single point of a clean slab, for its band edges, in the DFT code (48 atoms): 8 s on one H100.", "PBEsol single point of a clean slab, with the search for lower states, in the DFT code (48 atoms): 48 s on 16 vCPUs (AMD EPYC).", "PBEsol states of a free atom in the DFT code (1 atoms): 11 s on 8 vCPUs (AMD EPYC).", "PBEsol relaxation of a bulk metal in the DFT code (1 atoms): 7 s on 8 vCPUs (AMD EPYC).", "rev-vdW-DF2 single point of a clean slab, with the search for lower states, in the DFT code (48 atoms): 58 s on 16 vCPUs (AMD EPYC).", "rev-vdW-DF2 states of a free atom in the DFT code (1 atoms): 23 s on 8 vCPUs (AMD EPYC).", "rev-vdW-DF2 relaxation of a bulk metal in the DFT code (1 atoms): 8 s on 8 vCPUs (AMD EPYC).", "HSE06+D3(BJ) single point of a clean slab, with the search for lower states, in the DFT code (48 atoms): 37 s on one H200.", "HSE06+D3(BJ) states of a free atom in the DFT code (1 atoms): 22 s on 8 vCPUs (AMD EPYC).", "HSE06+D3(BJ) single point of a clean slab, for its band edges, in the DFT code (48 atoms): 8 s on one H200."]}